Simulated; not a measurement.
{"step": "CH3C(O)CC(CH2)O* → CH3C(O)CC(CH)O* + H*", "face": "Ir(211)", "method": "r²SCAN+rVV10 single points in two plane-wave PAW programs, our DFT code and VASP 6.6.1 (at 600 eV, mostly on its GW or hard potentials, with real-space projectors and from a rough start in RPBE), on a saddle and the minima on its two sides, as rev-vdW-DF2 made them from a learned potential's path. They share the slab of 72 atoms, the k-mesh and the smearing. Both values are without spin, so that they can be compared. rev-vdW-DF2 found no moment at the saddle, though r²SCAN may have a lower, magnetic state. The minima needn't be the lowest states of the reactants and products, and a star marks what is adsorbed. This tests the programs, and says nothing of the functional's own error.", "bonded": {"before": "C to 2 Ir (×2); H to 1 Ir; O to 1 Ir (×2)", "top": "C to 2 Ir (×2); H to 1 Ir; O to 1 Ir (×2)", "after": "C to 2 Ir (×2); H to 1 Ir; O to 1 Ir (×2)"}, "top_above_the_minimum_before_it_eV": {"our DFT code": 0.037, "VASP": 0.036, "difference": "0.001 eV, of values near zero"}, "top_above_the_minimum_after_it_eV": {"our DFT code": 0.632, "VASP": 0.631, "difference": "0.001 eV, 0.2% of their mean size"}, "run_times": ["r²SCAN+rVV10 single point on a slab in our DFT code, with a search for lower electronic states, 3 runs (84 atoms): 409 to 667 s each on 16 vCPUs (Intel Xeon)."]}